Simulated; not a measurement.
{"formula": "La3AuSiS7", "space_group": "P6_3", "property": "infrared spectrum", "method": {"name": "r²SCAN, from the harmonic vibrations at Γ and the Born charges", "program": "dft", "known_error": "In our tests of r²SCAN on 200 measured infrared and Raman lines of 41 crystals, half of the frequencies were within 1.6% and nine in ten within 7%, soft ones worst, but no intensity was compared with a measurement."}, "notes": ["By symmetry, the optical modes are 12E2, seen in Raman spectra alone; 11A + 11E1, seen in both Raman and infrared spectra; and 12B, seen in neither.", "Only a few kinds of bond are examined in naming a mode's motion, so it may also stretch others.", "The lines are at their harmonic, transverse frequencies. Stability away from Γ wasn't calculated. Intensities are areas, averaged over directions and for a mole of the formula as it's written. A relative one has the largest as 100, and is null where symmetry forbids the line. Brackets give the direction of the field that is absorbed. Only the main shares of the kinetic energy are given.", "The values leave out spin–orbit coupling.", "The remaining notes are on the crystal's structure and ground state.", "The gap in r²SCAN is typically 20 to 30% too narrow, by our tests.", "With spin–orbit coupling a gap in r²SCAN is usually too narrow, so it needn't be nearer the real one than the gap without."], "values": {"infrared_active_lines": 22, "strongest_line_cm-1": 489, "its_intensity_km_per_mol": 1062, "total_intensity_km_per_mol": 5521, "highest_polar_longitudinal_frequency_cm-1": 554, "lines": [{"frequency_cm-1": 48, "symmetry": "A (∥ c)", "relative_intensity": 2, "raman_active": true, "kinetic_energy": "Au 52%, La 38%"}, {"frequency_cm-1": 56, "symmetry": "A (∥ c)", "relative_intensity": 0, "raman_active": true, "kinetic_energy": "La 66%, Au 22%"}, {"frequency_cm-1": 62, "symmetry": "E2", "relative_intensity": null, "raman_active": true, "kinetic_energy": "Au 87%"}, {"frequency_cm-1": 67, "symmetry": "E1 (⊥ c)", "relative_intensity": 0, "raman_active": true, "kinetic_energy": "Au 61%, La 26%"}, {"frequency_cm-1": 77, "symmetry": "E1 (⊥ c)", "relative_intensity": 0, "raman_active": true, "kinetic_energy": "La 87%"}, {"frequency_cm-1": 84, "symmetry": "E2", "relative_intensity": null, "raman_active": true, "kinetic_energy": "La 83%"}, {"frequency_cm-1": 89, "symmetry": "B", "relative_intensity": null, "raman_active": false, "kinetic_energy": "La 74%, S 20%"}, {"frequency_cm-1": 90, "symmetry": "E2", "relative_intensity": null, "raman_active": true, "kinetic_energy": "La 86%"}, {"frequency_cm-1": 95, "symmetry": "B", "relative_intensity": null, "raman_active": false, "kinetic_energy": "La 92%"}, {"frequency_cm-1": 110, "symmetry": "B", "relative_intensity": null, "raman_active": false, "kinetic_energy": "Au 99%"}, {"frequency_cm-1": 110, "symmetry": "E2", "relative_intensity": null, "raman_active": true, "kinetic_energy": "La 90%"}, {"frequency_cm-1": 111, "symmetry": "E1 (⊥ c)", "relative_intensity": 2, "raman_active": true, "kinetic_energy": "La 72%, S 20%"}, {"frequency_cm-1": 126, "symmetry": "B", "relative_intensity": null, "raman_active": false, "kinetic_energy": "La 85%"}, {"frequency_cm-1": 129, "symmetry": "A (∥ c)", "relative_intensity": 12, "raman_active": true, "kinetic_energy": "S 61%, La 28%", "motion": "shifts SiS₄ groups"}, {"frequency_cm-1": 134, "symmetry": "E1 (⊥ c)", "relative_intensity": 74, "raman_active": true, "kinetic_energy": "S 48%, La 38%"}, {"frequency_cm-1": 138, "symmetry": "E2", "relative_intensity": null, "raman_active": true, "kinetic_energy": "S 60%, La 22%, Si 17%", "motion": "shifts SiS₄ groups"}, {"frequency_cm-1": 155, "symmetry": "B", "relative_intensity": null, "raman_active": false, "kinetic_energy": "S 56%, La 35%"}, {"frequency_cm-1": 155, "symmetry": "A (∥ c)", "relative_intensity": 0, "raman_active": true, "kinetic_energy": "La 82%, S 17%"}, {"frequency_cm-1": 163, "symmetry": "E2", "relative_intensity": null, "raman_active": true, "kinetic_energy": "S 93%", "motion": "turns SiS₄ groups"}, {"frequency_cm-1": 164, "symmetry": "E1 (⊥ c)", "relative_intensity": 3, "raman_active": true, "kinetic_energy": "S 94%", "motion": "turns SiS₄ groups"}, {"frequency_cm-1": 176, "symmetry": "A (∥ c)", "relative_intensity": 50, "raman_active": true, "kinetic_energy": "S 82%, La 16%"}, {"frequency_cm-1": 184, "symmetry": "E1 (⊥ c)", "relative_intensity": 20, "raman_active": true, "kinetic_energy": "S 87%"}, {"frequency_cm-1": 195, "symmetry": "B", "relative_intensity": null, "raman_active": false, "kinetic_energy": "S 92%"}, {"frequency_cm-1": 196, "symmetry": "A (∥ c)", "relative_intensity": 41, "raman_active": true, "kinetic_energy": "S 79%, La 20%"}, {"frequency_cm-1": 202, "symmetry": "E1 (⊥ c)", "relative_intensity": 71, "raman_active": true, "kinetic_energy": "S 92%"}, {"frequency_cm-1": 202, "symmetry": "E2", "relative_intensity": null, "raman_active": true, "kinetic_energy": "S 97%"}, {"frequency_cm-1": 215, "symmetry": "E2", "relative_intensity": null, "raman_active": true, "kinetic_energy": "S 96%"}, {"frequency_cm-1": 217, "symmetry": "A (∥ c)", "relative_intensity": 2, "raman_active": true, "kinetic_energy": "S 95%", "motion": "turns SiS₄ groups"}, {"frequency_cm-1": 217, "symmetry": "B", "relative_intensity": null, "raman_active": false, "kinetic_energy": "S 94%"}, {"frequency_cm-1": 219, "symmetry": "E2", "relative_intensity": null, "raman_active": true, "kinetic_energy": "S 93%"}, {"frequency_cm-1": 228, "symmetry": "E1 (⊥ c)", "relative_intensity": 49, "raman_active": true, "kinetic_energy": "S 86%", "motion": "bends SiS₄ groups"}, {"frequency_cm-1": 231, "symmetry": "B", "relative_intensity": null, "raman_active": false, "kinetic_energy": "S 97%"}, {"frequency_cm-1": 264, "symmetry": "E2", "relative_intensity": null, "raman_active": true, "kinetic_energy": "S 90%"}, {"frequency_cm-1": 275, "symmetry": "E1 (⊥ c)", "relative_intensity": 16, "raman_active": true, "kinetic_energy": "S 94%"}, {"frequency_cm-1": 277, "symmetry": "A (∥ c)", "relative_intensity": 9, "raman_active": true, "kinetic_energy": "S 87%", "motion": "bends SiS₄ groups"}, {"frequency_cm-1": 286, "symmetry": "B", "relative_intensity": null, "raman_active": false, "kinetic_energy": "S 90%"}, {"frequency_cm-1": 291, "symmetry": "B", "relative_intensity": null, "raman_active": false, "kinetic_energy": "S 95%", "motion": "stretches Au–S"}, {"frequency_cm-1": 298, "symmetry": "A (∥ c)", "relative_intensity": 5, "raman_active": true, "kinetic_energy": "S 96%", "motion": "stretches Au–S"}, {"frequency_cm-1": 300, "symmetry": "E2", "relative_intensity": null, "raman_active": true, "kinetic_energy": "S 95%", "motion": "stretches Au–S"}, {"frequency_cm-1": 301, "symmetry": "E1 (⊥ c)", "relative_intensity": 4, "raman_active": true, "kinetic_energy": "S 95%"}, {"frequency_cm-1": 390, "symmetry": "B", "relative_intensity": null, "raman_active": false, "kinetic_energy": "S 100%", "motion": "stretches Si–S symmetrically"}, {"frequency_cm-1": 391, "symmetry": "A (∥ c)", "relative_intensity": 0, "raman_active": true, "kinetic_energy": "S 100%", "motion": "stretches Si–S symmetrically"}, {"frequency_cm-1": 489, "symmetry": "E1 (⊥ c)", "relative_intensity": 100, "raman_active": true, "kinetic_energy": "Si 63%, S 37%", "motion": "stretches Si–S antisymmetrically"}, {"frequency_cm-1": 506, "symmetry": "E2", "relative_intensity": null, "raman_active": true, "kinetic_energy": "Si 62%, S 38%", "motion": "stretches Si–S antisymmetrically"}, {"frequency_cm-1": 536, "symmetry": "A (∥ c)", "relative_intensity": 60, "raman_active": true, "kinetic_energy": "Si 63%, S 37%", "motion": "stretches Si–S antisymmetrically"}, {"frequency_cm-1": 541, "symmetry": "B", "relative_intensity": null, "raman_active": false, "kinetic_energy": "Si 64%, S 36%", "motion": "stretches Si–S antisymmetrically"}]}, "structure": {"cell": {"a": 10.446, "c": 5.874}, "sites": [["La", "6c", 0.1219, 0.3585, 0], ["Au", "2a", 0, 0, 0.0223], ["Si", "2b", "1/3", "2/3", 0.4115], ["S", "2b", "1/3", "2/3", 0.7702], ["S", "6c", 0.0879, 0.2636, 0.512], ["S", "6c", 0.1183, 0.5915, 0.2712]], "relaxed_in": "r²SCAN", "starting_structure": "a guess, made by putting other elements into another crystal's structure, and relaxing or resizing it with learned potentials"}, "ground_state": {"method": "r²SCAN", "program": "dft", "energy_above_hull_meV_per_atom": 0, "magnetic_order": "none"}, "notes_on_the_results": {"notes": ["The Born charges, as means over directions and each element's atoms, are 4.18 for La, 0.40 for Au, 2.96 for Si and −2.27 for S. A line's dipole needn't follow from the mean Born charges, since their principal values run from 3.24 to 5.17 for La and from −2.82 to −1.60 for S."]}, "run_times": {"this_property": ["r²SCAN DFPT Γ-point phonons, permittivity and Born charges with their ground state (24 atoms, 45 k-points, further k-points of its own for the field's response): 2.5 min on 16 vCPUs (AMD EPYC)."]}}